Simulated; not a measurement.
{"formula": "Ta6O13", "space_group": "C2/m", "property": "Bader charges", "method": {"name": "r²SCAN, with Bader's analysis of the density", "program": "our DFT code", "known_error": "In our tests on over 100 crystals, our DFT code's and VASP's mean charges of an element differed by 0.01 e in the median, and by about 0.3 e at most, in perchlorates, where our DFT code's match a calculation with all the electrons."}, "notes": ["Sites are numbered by element in the order of the structure's list, and are given only where an element's atoms differ by 0.05 e or more.", "A Bader charge is not an oxidation state: in a salt it's usually smaller, and in an alloy it also counts how the atoms share the space.", "Our own script averages the atoms' charges, and gives any maximum of the density on a bond between two like atoms of a non-metal or metalloid to those atoms.", "Electrons between the atoms, as in an electride, count as an atom's unless the density has a maximum there.", "The values leave out spin–orbit coupling."], "structure": {"cell": {"a": 12.202, "b": 4.027, "c": 10.54, "beta": 99.92}, "sites": [["Ta", "4i", 0.0951, 0, 0.6262], ["Ta", "4i", 0.1526, 0, 0.9933], ["Ta", "4i", 0.2263, 0, 0.3638], ["O", "2a", 0, 0, 0], ["O", "4i", 0.0725, 0, 0.4204], ["O", "4i", 0.1251, 0, 0.8065], ["O", "4i", 0.1829, 0, 0.1919], ["O", "4i", 0.2632, 0, 0.5896], ["O", "4i", 0.3275, 0, 0.0012], ["O", "4i", 0.401, 0, 0.3804]], "relaxed_in": "r²SCAN", "starting_structure": "a guess, made by putting other elements into another crystal's structure, and relaxing or resizing it with learned potentials"}, "values": {"mean_charges_e": {"Ta": 2.73, "O": -1.26}, "charges_of_unlike_sites_e": {"Ta1": 2.7, "Ta2": 2.88, "Ta3": 2.6, "O1": -1.17, "O2": -1.3, "O3": -1.19, "O4": -1.16, "O5": -1.35, "O6": -1.3, "O7": -1.29}, "mean_basin_volumes_Å3": {"Ta": 10.1, "O": 14.4}}, "ground_state": {"method": "r²SCAN", "program": "our DFT code", "energy_above_hull_meV_per_atom": 99, "magnetic_order": "none"}, "notes_on_the_results": {"notes": ["The basins leave out 3% of the cell, where the density is under 0.001 electrons per bohr³."]}, "run_times": {"this_property": ["Our DFT code, r²SCAN single point with Bader charges (19 atoms, 384 k-points): 21 s on 16 vCPUs (AMD EPYC)."]}}